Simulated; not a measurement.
{"formula": "Hf10Ga6N", "space_group": "P-31m", "property": "orbital make-up of the electronic states", "method": {"name": "r²SCAN, with Löwdin's projections of the states", "program": "our DFT code", "known_error": "In our tests on 61 crystals, our DFT code and VASP agreed within 0.05 eV on a centre and 1 point on a share nine times in ten, but another choice of orbitals often changes a share by 10 to 60% of itself, and typically moves a centre by 0.1 eV, or by 0.3 for an early metal's d and 0.7 for a metal's p."}, "notes": ["Our DFT code projects the states on free atoms' orbitals, made orthogonal by Löwdin's method, and our own script averages over energy, so counts and shares are approximate.", "A shell's centre is the mean energy of the middle 80% of its filled states, over all its element's atoms, and its marks are the means around their 10% and 90% points. Its count includes its share of the bonds, so a formally empty shell has one too.", "What a shell has below the lowest energy that is counted, as in the 2s bands of N, O and F, is left out, so its count can be short.", "Energies are from the Fermi level, and states are counted down to −12 eV, or −17 for Ga 4s. A shell may have gaps between its marks, so its centre is a mean and needn't be a level. Weight in a distant band can pull a mark far out, and the centre too.", "Densities of states are of both spins, and are converged to about 5%, except beside narrow peaks and in dips. Those at the Fermi level are averaged over about 0.1 eV, so beside a steep edge they take in its tail.", "The rest of the states lies in shells that aren't named, such as most elements' outer s, or in no orbital, as between the atoms. Most metals' empty p shells aren't projected on, so their neighbours' counts and shares take in part of that weight.", "These states are calculated without spin–orbit coupling, which would split Hf 5d."], "values": {"filled_shells": {"Hf 5d": {"electrons_per_atom": 2.9, "centre_eV": -1.98, "lower_mark_eV": -5.8, "upper_mark_eV": -0.3}, "Ga 4s": {"electrons_per_atom": 1.1, "centre_eV": -6.69, "lower_mark_eV": -8.4, "upper_mark_eV": -3.4}, "Ga 4p": {"electrons_per_atom": 2.5, "centre_eV": -2.27, "lower_mark_eV": -5.5, "upper_mark_eV": -0.7}, "N 2p": {"electrons_per_atom": 4.1, "centre_eV": -4.89, "lower_mark_eV": -5.9, "upper_mark_eV": -2.8}}, "states_at_the_fermi_level_per_eV_per_atom": 0.77, "mean_states_per_eV_per_atom_in_ranges_from_the_fermi_level": {"−1.5 to 0 eV": 0.82, "−0.3 to 0 eV": 0.63, "0 to 0.3 eV": 0.67, "0 to 1.5 eV": 0.49}, "shares_at_the_fermi_level_percent": {"Hf 5d": 86, "Ga 4p": 10, "N 2p": 1, "the rest": 3}, "states_at_the_fermi_level_per_eV_per_atom_of_its_element": {"Hf 5d": 1.12, "Ga 4s": 0.008, "Ga 4p": 0.21, "N 2p": 0.13}}, "structure": {"cell": {"a": 7.936, "c": 5.665}, "sites": [["Hf", "2c", "1/3", "2/3", 0], ["Hf", "2d", "1/3", "2/3", 0.5], ["Hf", "6k", 0.2346, 0, 0.2397], ["Ga", "6k", 0.3974, 0, 0.7461], ["N", "1a", 0, 0, 0]], "relaxed_in": "r²SCAN", "starting_structure": "a guess, made by putting other elements into another crystal's structure, and relaxing or resizing it with learned potentials"}, "ground_state": {"method": "r²SCAN", "program": "our DFT code", "energy_above_hull_meV_per_atom": 0, "magnetic_order": "none"}, "notes_on_the_results": {"notes": ["Within 1.5 eV of the Fermi level the density of states, per eV and atom and averaged over about 0.1 eV, is highest (1.06) at the lower end of that range. Within 1.5 eV of the Fermi level it is lowest (0.28) at the upper end of that range."]}, "run_times": {"this_property": ["Our DFT code, r²SCAN single point with density of states (17 atoms, 175 k-points, 1,200-point k-mesh for the density of states): 75 s on 16 vCPUs (AMD EPYC)."]}}